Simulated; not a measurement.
{"material": "amorphous Al₄₈Si₄₂Mg₁₀ oxide", "family": "silicate, aluminate and oxynitride glasses", "design": {"Al": 48, "Mg": 10, "Sr": 0, "La": 0, "Y": 0, "Sc": 0, "Ta": 0, "Ti": 0, "nitrogen": 0}, "nominal_atomic_percent": {"Al": 18.05, "Si": 15.79, "Mg": 3.76, "O": 62.41}, "method": "One small cell of this glass, which a learned potential quenched from the melt. r²SCAN in the DFT code relaxed the atoms without spin, in a cell whose volume the potential had set, and HSE06 was run on the result. A gap lies between a cell's highest filled and lowest empty levels at Γ, so tail and defect states count. The formation energy is from the elements' crystals and O₂ and N₂ molecules, with no correction. The quench is many orders of magnitude faster than any real melt's, and the glass has no hydrogen or pores, so a deposited film may be denser or lighter. This composition may crystallise or unmix when it is really melted.", "check_against_measurements": "None of these values has been checked against measurements.", "atoms_in_the_cell": {"Al": 14, "Mg": 3, "O": 50, "Si": 13}, "shows_crystalline_order": false, "formation_energy_ev_per_atom": -2.986, "r2scan_gap_ev": 4.336, "hse06_gap_ev": 5.441, "relaxation": {"converged": true, "steps": 6, "energy_change_ev": -0.069, "largest_force_left_ev_per_angstrom": 0.022}, "structure_from_the_learned_potential": {"cubic_cell_side_angstrom": 10.154, "positions_angstrom": {"Al": [[4.758, 3.527, 9.375], [7.068, 2.864, 1.237], [9.365, 1.627, 9.674], [1.187, 5.136, 2.158], [7.587, 5.192, 3.246], [0.002, 0.128, 2.375], [8.971, 4.597, 0.386], [8.891, 7.653, 9.513], [8.242, 2.22, 4.439], [5.831, 0.668, 9.053], [0.626, 1.354, 5.176], [4.316, 6.169, 7.814], [6.261, 8.244, 3.073], [6.235, 3.461, 7.117]], "Mg": [[3.192, 7.487, 2.618], [4.194, 4.513, 1.834], [6.426, 8.009, 8.004]], "O": [[4.894, 7.114, 9.245], [6.738, 2.45, 3.259], [7.152, 9.587, 2.467], [6.675, 1.122, 0.469], [5.523, 2.254, 8.368], [1.427, 10.073, 1.375], [6.535, 9.955, 7.665], [3.141, 3.597, 10.074], [9.599, 1.194, 3.739], [7.878, 4.106, 7.135], [8.73, 0.936, 8.246], [0.174, 5.142, 6.386], [8.104, 4.252, 1.897], [3.235, 7.352, 4.5], [8.73, 9.559, 6.086], [0.275, 8.225, 10.017], [7.578, 8.77, 10.058], [2.883, 8.143, 0.622], [9.041, 0.566, 1.005], [8.327, 4.229, 4.578], [2.773, 5.764, 1.983], [2.457, 4.016, 5.556], [9.736, 2.669, 5.743], [8.444, 7.648, 7.751], [0.655, 4.52, 0.488], [0.856, 2.061, 9.866], [4.838, 9.639, 9.811], [2.666, 5.934, 7.377], [5.842, 4.9, 3.32], [1.147, 0.478, 6.538], [4.001, 3.199, 3.417], [7.403, 1.596, 5.9], [3.337, 9.077, 6.488], [2.131, 1.641, 4.392], [5.111, 7.211, 6.636], [10.042, 6.099, 2.839], [1.473, 3.788, 8.089], [5.588, 3.652, 0.74], [5.079, 7.833, 1.757], [8.361, 3.011, 10.046], [0.781, 8.15, 6.95], [9.247, 7.215, 5.159], [8.503, 6.082, 9.957], [7.653, 6.997, 3.208], [5.511, 3.403, 5.556], [5.173, 4.654, 8.069], [1.41, 3.73, 3.112], [9.84, 8.73, 3.05], [2.091, 9.601, 8.783], [5.439, 8.677, 4.536]], "Si": [[9.083, 4.141, 6.084], [1.874, 9.369, 7.174], [4.487, 8.199, 0.245], [7.878, 0.48, 6.969], [9.302, 7.34, 3.545], [2.482, 3.171, 4.146], [5.543, 3.426, 3.984], [1.6, 9.085, 0.103], [4.243, 8.089, 5.49], [9.385, 8.115, 6.49], [7.559, 9.967, 0.99], [1.725, 4.768, 6.815], [1.568, 3.466, 9.658]]}}, "structure_relaxed_by_dft": {"cubic_cell_side_angstrom": 10.154, "positions_angstrom": {"Al": [[4.745, 3.516, 9.37], [7.071, 2.874, 1.221], [9.367, 1.649, 9.667], [1.201, 5.141, 2.172], [7.571, 5.186, 3.26], [0.014, 0.145, 2.372], [8.971, 4.623, 0.403], [8.905, 7.65, 9.509], [8.225, 2.208, 4.443], [5.854, 0.65, 9.046], [0.623, 1.359, 5.204], [4.299, 6.165, 7.797], [6.258, 8.258, 3.074], [6.239, 3.45, 7.119]], "Mg": [[3.203, 7.478, 2.613], [4.182, 4.487, 1.843], [6.434, 7.986, 7.939]], "O": [[4.894, 7.126, 9.22], [6.731, 2.449, 3.269], [7.151, 9.595, 2.458], [6.696, 1.127, 0.454], [5.529, 2.244, 8.38], [1.44, 10.061, 1.383], [6.553, 9.937, 7.656], [3.132, 3.609, 10.078], [9.593, 1.193, 3.747], [7.876, 4.111, 7.156], [8.724, 0.972, 8.236], [0.17, 5.124, 6.369], [8.098, 4.25, 1.906], [3.211, 7.361, 4.492], [8.762, 9.585, 6.082], [0.289, 8.206, 10.027], [7.605, 8.786, 10.054], [2.898, 8.139, 0.62], [9.048, 0.587, 1.011], [8.302, 4.22, 4.593], [2.783, 5.758, 1.967], [2.441, 3.951, 5.578], [9.707, 2.654, 5.753], [8.46, 7.656, 7.741], [0.649, 4.533, 0.502], [0.861, 2.066, 9.877], [4.848, 9.641, 9.814], [2.657, 5.924, 7.353], [5.825, 4.884, 3.319], [1.179, 0.526, 6.58], [3.993, 3.186, 3.431], [7.376, 1.598, 5.906], [3.351, 9.066, 6.501], [2.113, 1.599, 4.366], [5.107, 7.179, 6.604], [10.039, 6.098, 2.84], [1.437, 3.789, 8.094], [5.58, 3.649, 0.734], [5.089, 7.824, 1.752], [8.364, 3.039, 10.037], [0.796, 8.192, 6.96], [9.268, 7.245, 5.157], [8.459, 6.092, 9.967], [7.651, 6.993, 3.211], [5.504, 3.421, 5.564], [5.149, 4.64, 8.064], [1.414, 3.731, 3.122], [9.831, 8.733, 3.016], [2.104, 9.617, 8.797], [5.441, 8.671, 4.541]], "Si": [[9.075, 4.128, 6.087], [1.899, 9.4, 7.184], [4.498, 8.197, 0.239], [7.885, 0.484, 6.96], [9.303, 7.349, 3.537], [2.468, 3.131, 4.154], [5.532, 3.418, 3.996], [1.612, 9.078, 0.106], [4.228, 8.079, 5.476], [9.41, 8.139, 6.496], [7.575, 9.975, 0.988], [1.717, 4.747, 6.807], [1.559, 3.478, 9.67]]}}, "run_times": ["a learned potential's quench at 7 K/ps in LAMMPS, 4 melts to a run, 4 runs (399 atoms): 2,573 to 4,144 s each on 4 vCPUs (AMD EPYC).", "a learned potential's quench of 6 small cells in LAMMPS (80 atoms): 173 s on 4 vCPUs (AMD EPYC).", "r²SCAN relaxation, 6 runs (77 to 80 atoms): 23 to 47 s each on 16 vCPUs (Intel Xeon).", "r²SCAN single point, 6 runs (77 to 80 atoms): 8 to 18 s each on 16 vCPUs (Intel Xeon).", "HSE06 single point, 6 runs (77 to 80 atoms): 19 to 35 s each on 16 vCPUs (Intel Xeon)."]}